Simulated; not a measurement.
{"material": "P-3m1 Nd₂O₂S(01-11) on P-4m2 InGaSb₂(100) [zincblende (110)]", "family": "junctions of semiconductors and insulators", "design": {"substrate": "InGaSb2", "film": "Nd2O2S", "fit": 1}, "method": "One abrupt interface between two stoichiometric slabs in vacuum, at 0 K, with the film strained to the substrate. Indices are on the axes of each space group's standard setting. Each crystal was relaxed beforehand in r²SCAN+rVV10 in VASP. The learned potential PET-MAD ranked its faces and endings, and with D3 chose the arrangement, and but for magnetic metals and some other magnets set the film's thinning and inner displacements and each slab's far face, which DFT holds as they are. r²SCAN+rVV10 in our DFT code (PAW, 480 eV, dipole correction) relaxed up to 6 Å on each side of the interface, and the same atoms of each slab alone, for up to three pairs of endings. The values are those of the pair with the highest work of separation less the cost of its two cuts, which is the potential's less what the bare slabs gain in DFT. Band edges are those of the unstrained bulk crystals in HSE06, plus any spin–orbit shift from r²SCAN in VASP, lined up by the atoms' potentials in each slab's middle, and followed to the interface along any field there.", "check_against_measurements": {"summary": "The valence offsets were compared with published measurements on 103 pairs, whatever face was measured, and the conduction offsets on 40, many of them derived from measured gaps. They were 0.91 and 0.93 eV off (root mean square). Half of the valence offsets were within 0.38 eV, but 19 missed by over 1 eV, and the worst by 3.9 eV. Sorted afterwards, those with a face that is said to be made neutral by a partly filled plane, or with a warning of a field, did no better than predicting no change, and those with a gap of over 6 eV were about 1.2 eV off. The work and the dipole are unchecked. About a fifth of the library was added after this comparison: most of its magnets, ordered alloys and semimetals, every crystal of over 24 atoms, and those with Pr, Nd or a noble gas.", "properties": {"valence offset": {"bar": "missed, with a mean error in a change of 0.92 eV, against a bar of 0.35 and 1.76 for predicting no change", "least_change_taken_as_resolved": "0.95 eV"}, "conduction offset": {"bar": "missed, with a mean error in a change of 0.70 eV, against a bar of 0.35 and 1.42 for predicting no change", "least_change_taken_as_resolved": "0.95 eV"}}}, "warnings": ["Under this face, InGaSb₂'s ordered cell has planes with unlike shares of In and Ga, where a random alloy's are alike. So its bare levels and the values belong to this ordering and ending, and needn't be the alloy's.", "The 4f electrons of Nd are held in the core, as for a trivalent atom, by pslibrary's PAW files with an added f projector that was set by agreement with VASP.", "InGaSb₂ is a small ordered cell, which stands for a crystal whose mixed atoms are usually disordered. Its gap and band edges may differ from a random one's by a few tenths of an eV.", "In real Nd₂O₂S, 4f levels can lie inside this gap, which may then be narrower by half an eV or more, and neither code has them.", "Nothing tests how far the two crystals would react in time, or whether this interface could be grown. Other faces, endings or oxygen contents can give very different values."], "caution": "Some of these results are doubtful; see the notes after them.", "substrate": {"formula": "InGaSb2", "space_group": "P-4m2", "lattice_lengths_A": [4.445, 4.445, 6.388], "face": "(100)", "cells_in_the_ending": 1, "outer_planes_before_relaxing": "InSb, GaSb at 2.2 Å", "on_the_relaxed_bare_face": "each element's outermost atom lies at a depth of 0.0 Å for Sb, 0.7 Å for In and 2.4 Å for Ga", "hse06_gap_eV": 0.11, "r2scan_rvv10_gap_without_spin_orbit_coupling_eV": 0.06, "spin_orbit_coupling_included": true, "bare_ionisation_energy_eV": 4.44, "bare_electron_affinity_eV": 4.33}, "film": {"formula": "Nd2O2S", "space_group": "P-3m1", "lattice_lengths_A": [3.958, 3.958, 6.808], "face": "(01-11)", "cells_in_the_ending": 1, "outer_planes_before_relaxing": "O, NdS at 0.8 Å, Nd at 1.1 Å, O at 1.8 Å", "on_the_relaxed_bare_face": "each element's outermost atom lies at a depth of 0.0 Å for O, 0.7 Å for Nd and 0.7 Å for S", "note": "The lattice lengths are the unstrained crystal's, and the bare levels the strained film's.", "hse06_gap_eV": 3.89, "r2scan_rvv10_gap_without_spin_orbit_coupling_eV": 3.18, "spin_orbit_coupling_included": true, "bare_ionisation_energy_eV": 6.04, "bare_electron_affinity_eV": 2.15}, "fit": "5 cells of Nd₂O₂S(01-11) on 5 of InGaSb₂(100), with [1-213] along [011], in 142.0 Å² and 250 atoms; the film is strained by −1.2% and −4.8% in the plane and +2.7% along its normal", "values": {"valence_offset_eV": -2.34, "conduction_offset_eV": 1.44, "work_of_separation_J_per_m2": 0.37, "shortest_distance_across_A": 2.27, "interface_dipole_eV": -0.74, "alignment": "straddling (type I), with the lower conduction edge in InGaSb₂ and the higher valence edge in InGaSb₂"}, "standard_errors": {}, "definitions": {"valence_offset_eV": "The film's valence edge less the substrate's.", "conduction_offset_eV": "The film's conduction edge less the substrate's.", "work_of_separation_J_per_m2": "The energy to part the interface into two relaxed slabs, with the film still strained.", "shortest_distance_across_A": "The shortest distance between an atom of the substrate and one of the film.", "interface_dipole_eV": "How far joining raises the film's levels against the substrate's, from where a common vacuum level puts them."}, "search": ["the learned potential PET-MAD, with D3's dispersion, relaxed 32 placings of 2 pairs of endings, and has a work of separation of 0.42 J/m² for this one", "InGaSb₂ ends, before relaxing and in one cell of its face, in InSb, GaSb at 2.2 Å", "Nd₂O₂S ends, before relaxing and in one cell of its face, in O, NdS at 0.8 Å, Nd at 1.1 Å, O at 1.8 Å", "InGaSb₂'s indices are on its ordered cell's axes, and its (100) is the (110) face of its parent zincblende", "the potential has no spin, and was given La in place of Nd"], "other_endings": ["in the same DFT with InGaSb₂ ending in GaSb, InSb at 2.2 Å, which ranks 0.06 J/m² behind: valence offset −2.00 eV, conduction offset +1.78 eV, dipole −0.55 eV and work of separation 0.31 J/m², with a bare ionisation energy of 4.58 eV for InGaSb₂ and O–Ga nearest across (its joined cell's furthest atom, of Ga, moved 0.82 Å)"], "bonding": "shortest distance across 2.27 Å (O–In, the film's atom first); contacts within 1.17 times their covalent radii and 0.7 Å of both atoms' shortest: O–In 1.4 per nm² at 2.27 Å, S–In 0.7 per nm² at 2.79 Å, Nd–Sb 4.2 per nm² at 3.41–3.97 Å", "structure": {"cell_A": [[4.445, 6.388, 0.0], [-13.334, 12.776, 0.0], [0.0, 0.0, 53.76]], "symbols": "Ga Sb In Sb Ga Sb In Sb Ga Sb In Sb Ga Sb In Sb Ga Sb In Sb Ga Sb In Sb Ga Sb In Sb Ga Sb In Sb Ga Sb In Sb Ga Sb In Sb Ga Sb In Sb Ga Sb In Sb Ga Sb In Sb Ga Sb In Sb Ga Sb In Sb Ga Sb In Sb Ga Sb In Sb Ga Sb In Sb Ga Sb In Sb Ga Sb In Sb Ga Sb In Sb Ga Sb In Sb Ga Sb In Sb Ga Sb In Sb Ga Sb In Sb O Nd S Nd O O Nd S Nd O O Nd S Nd O O Nd S Nd O O Nd S Nd O O Nd S Nd O O Nd S Nd O O Nd S Nd O O Nd S Nd O O Nd S Nd O O Nd S Nd O O Nd S Nd O O Nd S Nd O O Nd S Nd O O Nd S Nd O O Nd S Nd O O Nd S Nd O O Nd S Nd O O Nd S Nd O O Nd S Nd O O Nd S Nd O O Nd S Nd O O Nd S Nd O O Nd S Nd O O Nd S Nd O O Nd S Nd O O Nd S Nd O O Nd S Nd O O Nd S Nd O O Nd S Nd O", "substrate_atoms": 100, "positions_from_the_learned_potential_A": [[-6.67, 15.53, 7.48], [-8.89, 14.34, 6.62], [-8.89, 12.86, 9.06], [-11.11, 11.12, 9.22], [-6.67, 15.97, 11.38], [-8.89, 14.48, 11.38], [-8.89, 12.78, 13.61], [-11.11, 11.07, 13.61], [-6.67, 15.97, 15.83], [-8.89, 14.48, 15.83], [-8.89, 12.78, 18.05], [-11.11, 11.07, 18.05], [-6.67, 15.97, 20.27], [-8.89, 14.48, 20.27], [-8.84, 12.78, 22.49], [-11.08, 11.09, 22.44], [-6.64, 16.08, 24.69], [-8.86, 14.58, 24.66], [-8.79, 12.45, 26.44], [-11.05, 10.94, 27.01], [-2.23, 9.15, 7.48], [-4.45, 7.95, 6.62], [-4.44, 6.47, 9.06], [-2.22, 11.12, 9.22], [-2.22, 9.58, 11.38], [-4.44, 8.1, 11.38], [-4.44, 6.39, 13.61], [-2.22, 11.07, 13.61], [-2.22, 9.58, 15.83], [-4.44, 8.1, 15.83], [-4.44, 6.39, 18.05], [-2.22, 11.07, 18.05], [-2.22, 9.58, 20.27], [-4.44, 8.1, 20.27], [-4.48, 6.43, 22.57], [-2.25, 11.08, 22.49], [-2.33, 9.61, 24.72], [-4.48, 8.07, 24.89], [-4.45, 5.97, 26.85], [-2.29, 10.81, 27.06], [-6.67, 9.15, 7.48], [-4.45, 14.34, 6.62], [-4.44, 12.86, 9.06], [-6.67, 11.12, 9.22], [-6.67, 9.58, 11.38], [-4.44, 14.48, 11.38], [-4.44, 12.78, 13.61], [-6.67, 11.07, 13.61], [-6.67, 9.58, 15.83], [-4.44, 14.48, 15.83], [-4.44, 12.78, 18.05], [-6.67, 11.07, 18.05], [-6.67, 9.58, 20.27], [-4.44, 14.48, 20.27], [-4.4, 12.88, 22.59], [-6.59, 11.12, 22.48], [-6.55, 9.8, 24.79], [-4.35, 14.68, 24.78], [-4.17, 12.9, 26.93], [-6.46, 11.1, 27.15], [-11.11, 15.53, 7.48], [-0.0, 1.56, 6.62], [0.0, 0.08, 9.06], [2.22, 4.74, 9.22], [2.22, 3.19, 11.38], [0.0, 1.71, 11.38], [0.0, 0.0, 13.61], [2.22, 4.68, 13.61], [2.22, 3.19, 15.83], [0.0, 1.71, 15.83], [0.0, 0.0, 18.05], [2.22, 4.68, 18.05], [2.22, 3.19, 20.27], [0.0, 1.71, 20.27], [-8.88, 19.16, 22.5], [2.2, 4.7, 22.42], [2.16, 3.18, 24.57], [-0.03, 1.67, 24.74], [-8.93, 18.94, 26.83], [2.18, 4.46, 26.83], [-2.23, 2.76, 7.48], [-0.0, 7.95, 6.62], [0.0, 6.47, 9.06], [-2.22, 4.74, 9.22], [-2.22, 3.19, 11.38], [0.0, 8.1, 11.38], [0.0, 6.39, 13.61], [-2.22, 4.68, 13.61], [-2.22, 3.19, 15.83], [0.0, 8.1, 15.83], [0.0, 6.39, 18.05], [-2.22, 4.68, 18.05], [-2.22, 3.19, 20.27], [0.0, 8.1, 20.27], [-0.04, 6.4, 22.49], [-2.26, 4.69, 22.46], [-2.24, 3.18, 24.64], [-0.08, 8.17, 24.68], [-0.06, 5.97, 26.34], [-2.21, 4.32, 26.99], [-2.8, 4.75, 47.14], [-1.42, 3.04, 46.47], [0.44, 7.97, 46.47], [-2.09, 6.61, 46.03], [-0.68, 4.97, 45.19], [-1.62, 2.58, 44.08], [0.66, 8.58, 43.24], [-1.88, 7.19, 43.05], [-0.87, 4.51, 42.87], [-3.03, 4.1, 42.06], [0.48, 8.14, 40.81], [-1.68, 7.77, 39.99], [-0.66, 5.1, 39.84], [-3.2, 3.7, 39.68], [-1.8, 2.05, 38.87], [-1.84, 7.36, 37.66], [-0.44, 5.71, 36.85], [-2.98, 4.31, 36.69], [2.49, 8.03, 36.54], [0.33, 7.65, 35.72], [-0.63, 5.32, 34.44], [-2.8, 4.9, 33.58], [-1.77, 2.24, 33.42], [0.12, 7.24, 33.27], [-2.02, 6.82, 32.41], [-3.08, 4.52, 31.17], [-1.54, 2.88, 30.41], [4.05, 6.74, 29.43], [-2.22, 6.45, 30.03], [-0.72, 4.82, 29.64], [-1.91, 12.42, 47.14], [-0.53, 10.71, 46.47], [-3.11, 9.25, 46.47], [-5.65, 7.89, 46.03], [-4.24, 6.24, 45.19], [-0.73, 10.25, 44.08], [-2.89, 9.85, 43.24], [-5.44, 8.47, 43.05], [-4.43, 5.79, 42.87], [-2.15, 11.77, 42.06], [-3.08, 9.42, 40.81], [-5.24, 9.05, 39.99], [-4.22, 6.37, 39.84], [-2.31, 11.36, 39.68], [-0.91, 9.71, 38.87], [-5.39, 8.64, 37.66], [-4.0, 6.99, 36.85], [-2.09, 11.98, 36.69], [-1.07, 9.3, 36.54], [-3.23, 8.93, 35.72], [-4.18, 6.56, 34.45], [-6.34, 6.15, 33.57], [-0.89, 9.89, 33.38], [-3.44, 8.5, 33.28], [-5.6, 8.05, 32.41], [-2.11, 12.16, 31.12], [-0.71, 10.51, 30.22], [0.35, 7.87, 30.08], [-5.85, 7.74, 30.01], [-4.42, 6.18, 29.1], [-5.47, 13.7, 47.14], [-4.09, 11.99, 46.47], [-6.67, 10.52, 46.47], [-9.21, 9.17, 46.03], [-7.79, 7.52, 45.19], [-4.29, 11.52, 44.08], [-6.45, 11.13, 43.24], [-8.99, 9.75, 43.05], [-3.54, 13.46, 42.87], [-5.7, 13.04, 42.06], [-6.63, 10.7, 40.81], [-8.79, 10.33, 39.99], [-7.77, 7.65, 39.84], [-5.86, 12.64, 39.68], [-4.47, 10.99, 38.87], [-8.95, 9.92, 37.66], [-7.55, 8.27, 36.85], [-5.65, 13.26, 36.69], [-4.63, 10.58, 36.54], [-6.78, 10.21, 35.72], [-7.71, 7.82, 34.47], [-5.42, 13.82, 33.63], [-4.43, 11.15, 33.43], [-6.98, 9.76, 33.32], [-9.16, 9.36, 32.46], [-5.51, 13.38, 31.26], [-4.26, 11.7, 30.31], [-3.27, 9.07, 30.33], [-9.35, 8.97, 30.02], [-3.64, 13.64, 28.96], [-9.02, 14.97, 47.14], [-7.64, 13.26, 46.47], [-10.22, 11.8, 46.47], [-8.32, 16.84, 46.03], [-6.91, 15.19, 45.19], [-7.84, 12.8, 44.08], [-10.0, 12.41, 43.24], [-8.1, 17.41, 43.05], [-7.1, 14.73, 42.87], [-9.26, 14.32, 42.06], [-10.19, 11.98, 40.81], [-7.9, 17.99, 39.99], [-6.88, 15.32, 39.84], [-9.42, 13.92, 39.68], [-8.02, 12.27, 38.87], [-8.06, 17.58, 37.66], [-6.66, 15.93, 36.85], [-9.2, 14.54, 36.69], [-8.18, 11.86, 36.54], [-10.34, 11.48, 35.72], [-6.82, 15.52, 34.47], [-8.97, 15.13, 33.67], [-7.96, 12.45, 33.5], [-10.51, 11.06, 33.31], [-8.26, 17.12, 32.45], [-9.08, 14.65, 31.39], [-7.73, 13.02, 30.5], [-6.79, 10.35, 30.49], [-8.36, 16.64, 30.08], [-7.04, 14.9, 29.45], [0.76, 3.48, 47.14], [-11.2, 14.54, 46.47], [4.0, 6.69, 46.47], [1.46, 5.34, 46.03], [-10.46, 16.46, 45.19], [-11.4, 14.08, 44.08], [-0.22, 0.91, 43.24], [1.67, 5.91, 43.05], [-10.65, 16.01, 42.87], [0.52, 2.82, 42.06], [-0.41, 0.48, 40.81], [1.88, 6.49, 39.99], [-10.44, 16.59, 39.84], [0.36, 2.42, 39.68], [-11.58, 13.54, 38.87], [1.72, 6.08, 37.66], [-10.22, 17.21, 36.85], [0.58, 3.04, 36.69], [-11.74, 13.14, 36.54], [3.88, 6.37, 35.72], [-10.39, 16.82, 34.49], [0.78, 3.64, 33.65], [-11.53, 13.74, 33.51], [3.7, 5.96, 33.38], [1.59, 5.59, 32.45], [0.59, 3.14, 31.37], [-11.28, 14.33, 30.58], [-10.26, 11.68, 30.36], [1.42, 5.15, 30.1], [-10.51, 16.2, 29.68]], "relaxed_positions_A": [[-6.67, 15.53, 7.48], [-8.89, 14.34, 6.62], [-8.89, 12.86, 9.06], [-11.11, 11.12, 9.22], [-6.67, 15.97, 11.38], [-8.89, 14.48, 11.38], [-8.89, 12.78, 13.61], [-11.11, 11.07, 13.61], [-6.67, 15.97, 15.83], [-8.89, 14.48, 15.83], [-8.89, 12.78, 18.05], [-11.11, 11.07, 18.05], [-6.67, 15.97, 20.27], [-8.89, 14.48, 20.27], [-8.85, 12.79, 22.51], [-11.08, 11.08, 22.45], [-6.65, 16.08, 24.7], [-8.89, 14.59, 24.69], [-8.82, 12.47, 26.47], [-11.08, 10.93, 27.02], [-2.23, 9.15, 7.48], [-4.45, 7.95, 6.62], [-4.44, 6.47, 9.06], [-2.22, 11.12, 9.22], [-2.22, 9.58, 11.38], [-4.44, 8.1, 11.38], [-4.44, 6.39, 13.61], [-2.22, 11.07, 13.61], [-2.22, 9.58, 15.83], [-4.44, 8.1, 15.83], [-4.44, 6.39, 18.05], [-2.22, 11.07, 18.05], [-2.22, 9.58, 20.27], [-4.44, 8.1, 20.27], [-4.49, 6.45, 22.59], [-2.25, 11.08, 22.51], [-2.32, 9.63, 24.75], [-4.47, 8.08, 24.92], [-4.41, 5.98, 26.9], [-2.26, 10.83, 27.1], [-6.67, 9.15, 7.48], [-4.45, 14.34, 6.62], [-4.44, 12.86, 9.06], [-6.67, 11.12, 9.22], [-6.67, 9.58, 11.38], [-4.44, 14.48, 11.38], [-4.44, 12.78, 13.61], [-6.67, 11.07, 13.61], [-6.67, 9.58, 15.83], [-4.44, 14.48, 15.83], [-4.44, 12.78, 18.05], [-6.67, 11.07, 18.05], [-6.67, 9.58, 20.27], [-4.44, 14.48, 20.27], [-4.4, 12.89, 22.59], [-6.59, 11.12, 22.47], [-6.56, 9.8, 24.78], [-4.35, 14.67, 24.82], [-4.17, 12.89, 26.98], [-6.47, 11.12, 27.12], [-11.11, 15.53, 7.48], [-0.0, 1.56, 6.62], [0.0, 0.08, 9.06], [2.22, 4.74, 9.22], [2.22, 3.19, 11.38], [0.0, 1.71, 11.38], [0.0, 0.0, 13.61], [2.22, 4.68, 13.61], [2.22, 3.19, 15.83], [0.0, 1.71, 15.83], [0.0, 0.0, 18.05], [2.22, 4.68, 18.05], [2.22, 3.19, 20.27], [0.0, 1.71, 20.27], [-8.88, 19.16, 22.51], [2.2, 4.71, 22.42], [2.14, 3.19, 24.57], [-0.04, 1.66, 24.76], [-8.96, 18.93, 26.88], [2.15, 4.46, 26.85], [-2.23, 2.76, 7.48], [-0.0, 7.95, 6.62], [0.0, 6.47, 9.06], [-2.22, 4.74, 9.22], [-2.22, 3.19, 11.38], [0.0, 8.1, 11.38], [0.0, 6.39, 13.61], [-2.22, 4.68, 13.61], [-2.22, 3.19, 15.83], [0.0, 8.1, 15.83], [0.0, 6.39, 18.05], [-2.22, 4.68, 18.05], [-2.22, 3.19, 20.27], [0.0, 8.1, 20.27], [-0.05, 6.39, 22.5], [-2.28, 4.69, 22.46], [-2.25, 3.16, 24.62], [-0.09, 8.15, 24.7], [-0.1, 5.96, 26.38], [-2.23, 4.26, 27.0], [-2.8, 4.75, 46.98], [-1.42, 3.04, 46.31], [0.44, 7.96, 46.31], [-2.09, 6.61, 45.87], [-0.68, 4.96, 45.03], [-1.62, 2.58, 43.92], [0.67, 8.57, 43.08], [-1.88, 7.19, 42.88], [-0.87, 4.51, 42.71], [-3.03, 4.1, 41.9], [0.48, 8.14, 40.65], [-1.68, 7.77, 39.83], [-0.66, 5.09, 39.68], [-3.2, 3.69, 39.52], [-1.8, 2.04, 38.7], [-1.84, 7.36, 37.5], [-0.44, 5.71, 36.69], [-2.98, 4.31, 36.53], [2.49, 8.02, 36.38], [0.33, 7.65, 35.56], [-0.63, 5.3, 34.35], [-2.79, 4.9, 33.51], [-1.76, 2.24, 33.33], [0.13, 7.23, 33.2], [-2.02, 6.82, 32.4], [-3.06, 4.52, 31.17], [-1.53, 2.9, 30.37], [4.03, 6.69, 29.6], [-2.21, 6.44, 30.09], [-0.73, 4.84, 29.58], [-1.91, 12.41, 46.98], [-0.53, 10.7, 46.31], [-3.11, 9.24, 46.31], [-5.65, 7.89, 45.87], [-4.24, 6.24, 45.03], [-0.73, 10.24, 43.92], [-2.89, 9.85, 43.08], [-5.44, 8.46, 42.88], [-4.43, 5.79, 42.71], [-2.14, 11.76, 41.9], [-3.08, 9.42, 40.65], [-5.23, 9.04, 39.83], [-4.22, 6.37, 39.68], [-2.31, 11.36, 39.52], [-0.91, 9.71, 38.7], [-5.39, 8.63, 37.5], [-4.0, 6.98, 36.69], [-2.09, 11.98, 36.53], [-1.07, 9.3, 36.38], [-3.23, 8.92, 35.56], [-4.18, 6.55, 34.35], [-6.33, 6.15, 33.51], [-0.88, 9.89, 33.32], [-3.44, 8.48, 33.21], [-5.6, 8.06, 32.38], [-2.1, 12.14, 31.13], [-0.69, 10.5, 30.25], [0.36, 7.87, 30.13], [-5.84, 7.71, 30.05], [-4.39, 6.17, 29.15], [-5.46, 13.69, 46.98], [-4.08, 11.98, 46.31], [-6.67, 10.52, 46.31], [-9.2, 9.16, 45.87], [-7.79, 7.52, 45.03], [-4.29, 11.52, 43.92], [-6.45, 11.13, 43.08], [-8.99, 9.74, 42.88], [-3.54, 13.45, 42.71], [-5.7, 13.04, 41.9], [-6.63, 10.69, 40.65], [-8.79, 10.32, 39.83], [-7.77, 7.65, 39.68], [-5.86, 12.64, 39.52], [-4.47, 10.98, 38.7], [-8.95, 9.91, 37.5], [-7.55, 8.26, 36.69], [-5.64, 13.25, 36.53], [-4.62, 10.58, 36.38], [-6.78, 10.2, 35.56], [-7.71, 7.81, 34.37], [-5.41, 13.83, 33.56], [-4.42, 11.15, 33.37], [-6.98, 9.75, 33.23], [-9.15, 9.37, 32.42], [-5.51, 13.36, 31.26], [-4.23, 11.7, 30.35], [-3.26, 9.07, 30.31], [-9.36, 8.94, 30.07], [-3.61, 13.64, 29.05], [-9.02, 14.97, 46.98], [-7.64, 13.26, 46.31], [-10.22, 11.8, 46.31], [-8.32, 16.83, 45.87], [-6.9, 15.18, 45.03], [-7.84, 12.8, 43.92], [-10.0, 12.4, 43.08], [-8.1, 17.41, 42.88], [-7.09, 14.73, 42.71], [-9.26, 14.32, 41.9], [-10.19, 11.97, 40.65], [-7.9, 17.99, 39.83], [-6.88, 15.31, 39.68], [-9.42, 13.91, 39.52], [-8.02, 12.26, 38.7], [-8.06, 17.58, 37.5], [-6.66, 15.93, 36.69], [-9.2, 14.53, 36.53], [-8.18, 11.85, 36.38], [-10.34, 11.48, 35.56], [-6.82, 15.51, 34.37], [-8.96, 15.14, 33.6], [-7.96, 12.45, 33.44], [-10.51, 11.05, 33.22], [-8.25, 17.12, 32.42], [-9.09, 14.65, 31.37], [-7.72, 13.01, 30.55], [-6.78, 10.34, 30.43], [-8.36, 16.58, 30.11], [-7.04, 14.87, 29.48], [0.76, 3.47, 46.98], [-11.2, 14.54, 46.31], [4.0, 6.69, 46.31], [1.46, 5.33, 45.87], [-10.46, 16.46, 45.03], [-11.4, 14.07, 43.92], [-0.22, 0.91, 43.08], [1.68, 5.91, 42.88], [-10.65, 16.01, 42.71], [0.52, 2.82, 41.9], [-0.41, 0.47, 40.65], [1.88, 6.49, 39.83], [-10.44, 16.59, 39.68], [0.36, 2.42, 39.52], [-11.58, 13.54, 38.7], [1.72, 6.08, 37.5], [-10.22, 17.2, 36.69], [0.58, 3.03, 36.53], [-11.74, 13.13, 36.38], [3.88, 6.37, 35.56], [-10.39, 16.8, 34.38], [0.79, 3.65, 33.56], [-11.53, 13.75, 33.43], [3.7, 5.95, 33.28], [1.59, 5.59, 32.41], [0.58, 3.15, 31.31], [-11.27, 14.34, 30.57], [-10.25, 11.69, 30.33], [1.41, 5.13, 30.11], [-10.5, 16.2, 29.65]], "largest_force_eV_per_A": 0.062}, "notes_on_the_results": {"warnings": ["r²SCAN inverts InGaSb₂'s bands, at least with spin–orbit coupling, so its shifts are those of its p and s levels at Γ, which were told apart once beforehand. Its edges are less sure for that.", "In the slab of Nd₂O₂S, the elements' potentials have shifted from the bulk's by amounts that differ by 0.25 eV, and their mean places its edges."]}, "run_times": ["structure search with the learned potential PET-MAD and D3 (250 atoms): 661 s on 16 vCPUs (AMD EPYC).", "r²SCAN+rVV10 potentials and edges of a bulk crystal in our DFT code, 2 runs (4 to 5 atoms): 4 to 6 s each on 16 vCPUs (AMD EPYC).", "HSE06 band edges of a bulk crystal in our DFT code (4 atoms): 6 s on 16 vCPUs (AMD EPYC).", "HSE06 band edges of a bulk crystal in our DFT code (5 atoms): 36 s on 16 vCPUs (AMD EPYC).", "r²SCAN+rVV10 relaxation of a slab in our DFT code, 5 runs (100 to 250 atoms): 203 to 2,710 s each on 16 vCPUs (Intel Xeon).", "r²SCAN+rVV10 single point of a slab in our DFT code, 2 runs (250 atoms): 345 to 751 s each on 60 vCPUs (AMD EPYC, Intel Xeon).", "r²SCAN+rVV10 single point of a slab in our DFT code, 3 runs (100 to 150 atoms): 152 to 301 s each on 16 vCPUs (AMD EPYC, Intel Xeon)."]}